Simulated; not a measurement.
{"property": "local vibrational modes of a defect", "host": "wurtzite GaN", "formula": "GaN", "defect": "Be on a site of Ga paired with P on a site of N", "symbol": "Be_Ga–P_N", "charge": "+1", "space_group_of_the_host": "P6_3mc", "series": ["Local modes of Be on a site of Ga paired with another defect, in wurtzite GaN", "Local modes of Be_Ga–P_N in wurtzite GaN, by charge", "Local modes of Be_Ga–P_N(+1) across hosts"], "method": "Every value is calculated by DFT, and not measured, in the plane-wave PAW program VASP 6.6.1, and is in the meta-GGA r²SCAN unless it's under another method's name. The cell has 72 sites, on the lattice of r²SCAN in our DFT code, with one mean-value k-point, a cutoff of 500 eV and the PAW files Be, Ga_d_GW, N_GW_new and P_GW. Its charge has a uniform background, and its forces no correction for that. Each run began with a rough one in PBEsol, from neutral atoms, whose mismatch in charge can set off a BRMIX warning there. The form and spin that it starts from were the lowest at this charge in HSE06, in a search of many sites, shapes and spins in our DFT code, on an earlier build, in which this charge is stable for some Fermi levels. That leaves out states whose carrier spreads into the host's bands. Such a search misses a lower form in about 4% of cases. r²SCAN relaxed that start, and moved the light atom (Be#1) by ±0.02 Å along three axes. The other force constants began as the perfect supercell's in r²SCAN, with guessed springs for new bonds. Those that a local mode needs were then calculated, by further moves along it, until at least 95% of it lay along calculated moves. That analysis is by our own code. To compare methods, the screened hybrid HSE06 and the GGAs PBEsol and RPBE were each set to relax the defect in that cell, and to move it there along the highest of those modes, up to three (only the highest of a degenerate set), allowing for a small change in their shape. All keep that one lattice. Each method's own would change its values. There is no dispersion term, spin–orbit coupling, temperature or zero-point expansion of the lattice.", "lab_check": "For modes of heavier atoms, r²SCAN passed a check against 45 measured lines in semiconductors, with none in an oxide. It found no mode for one. Its harmonic values of the rest were 2.0% off on average and 9% at worst, and its changes between defects in one host were 8% off, with the right sign in 269 of the 270 that were over 3%. HSE06 was about 2% off, and PBEsol and RPBE 3 to 4% too low. Over both H and heavier atoms, 45 isotope shifts were 4.6% off. Most of the measured lines were read in abstracts, reviews and tables, and no mode in a gap of the host's bands was among them.", "known_error": "In 95 defects in oxides, nitrides and other crystals with wide gaps, a cell of about twice this size changed local modes by 0.5% on average and 2.6% at most, but for one that relaxed otherwise. A 2×2×2 k-mesh changed those of about 120 defects by 0.2% on average and 3% at most. Harder PAW files at 950 eV changed 115 defects' modes by 0.5% on average and 7% at most. Moving every atom changed three defects' by at most 0.2%. A mode near a band's edge can count as local in one cell and not in another, and one can be missed if it's weakly localised, above all in a gap, or if it lies mostly on a displaced neighbour. Under 1,000 cm⁻¹ HSE06's values, which come from its forces, are now and then rough. ", "definitions": "A local mode here lies outside the perfect crystal's phonon bands (over 1% above their top, or in a gap and 2.5% clear of them), and has at least 30% of its kinetic energy on the light atoms and their neighbours. The defect's other atoms may have modes of their own, which are given apart, and only where they were calculated and lie over 2% above the bands. The point group is that of the atoms within about 3 Å of the defect, to 0.05 Å. Modes that it makes degenerate are given as one, at their mean, since the cell's shape and its k-points can split them, and can lower the point group too. Wavenumbers are harmonic unless they're called anharmonic, and are for each element's commonest isotope. Whether a mode shows in infrared absorption or Raman scattering isn't calculated. A light atom's force constants and own wavenumbers are with every other atom held, along its three principal axes, and aren't lines of a spectrum. Its quartiles are those of the wavenumbers among which its kinetic energy along that axis is shared once all atoms move. Inside the host's bands these are rough, since they rest mostly on the perfect crystal's force constants, and are no sharp lines. A small v is a vacancy.", "structure_in_r²SCAN": {"shape": "One Be lies 0.54 Å from a 4-fold site of Ga, with 3 N at 1.68 to 1.73 Å and 1 P at 2.14 Å. One P lies 0.54 Å from a 4-fold site of N, with 1 N at 1.90 Å, 1 Be at 2.14 Å and 3 Ga at 2.23 to 2.50 Å. Those two atoms are 2.14 Å apart. Of the host's other atoms, these have drawn apart: Ga–N from 1.95 to 2.87 Å.", "point_group": "C1", "atoms_Å": {"Be#1": "0.000 0.000 0.000", "N#2": "-0.222 1.424 -0.854", "N#3": "-0.229 -0.310 1.633", "N#4": "0.568 -1.334 -0.940", "P#5": "-1.329 -1.365 -0.983", "N#6": "-4.971 -1.287 -0.923", "Ga#7": "-1.817 2.352 -0.271", "Ga#8": "-1.846 -3.392 -0.204", "Ga#9": "-1.851 -1.304 -3.159"}, "largest_force_left_eV/Å": 0.006}, "electrons_in_r²SCAN": {"net_spin_μB": 0, "least_gap_within_one_spin_at_the_k_point_eV": 2.22, "energies_of_other_net_spins_above_it_unrelaxed_eV": {"2 μB": 1.95}}, "top_of_the_host's_phonon_bands_in_r²SCAN": "742 cm⁻¹, from the force constants of a perfect cell of 156 sites. Those lack the long-range field of the longest longitudinal optical waves, which may lie higher, or in a gap. Without that field a gap among the optical bands can also close, and a mode in it then isn't listed.", "local_modes": [{"r²SCAN_wavenumber_cm⁻¹": 838, "degeneracy": 1, "lies": "13% above the host's phonon bands", "shares_of_its_kinetic_energy": {"Be#1": 0.58, "N#2": 0.18, "N#3": 0.15}, "moves_for_a_longest_of_1": {"Be#1": "0.01 -0.61 0.79", "N#2": "-0.06 0.35 -0.27", "N#3": "0.02 0.14 -0.38", "N#4": "-0.01 0.05 -0.06"}, "changes_of_bonds_with_those_moves": {"Be#1–N#2": 1.36, "Be#1–N#3": -1.28}, "direction_of_Be#1's_move": "37° from the c axis", "by_method_cm⁻¹": {"r²SCAN": 838, "HSE06": 846, "PBEsol": 835, "RPBE": 866}, "methods'_range_as_%_of_their_mean": 3.7}, {"r²SCAN_wavenumber_cm⁻¹": 793, "degeneracy": 1, "lies": "7% above the host's phonon bands", "shares_of_its_kinetic_energy": {"Be#1": 0.58, "N#4": 0.1, "N#3": 0.07, "N#2": 0.05}, "moves_for_a_longest_of_1": {"Be#1": "-0.01 0.80 0.61", "N#2": "0.04 -0.23 -0.05", "N#3": "0.04 -0.14 -0.23", "N#4": "0.12 -0.25 -0.17", "P#5": "-0.08 -0.05 -0.04"}, "changes_of_bonds_with_those_moves": {"Be#1–N#2": -0.54, "Be#1–N#3": -0.65, "Be#1–N#4": 1.27, "Be#1–P#5": 0.87}, "direction_of_Be#1's_move": "53° from the c axis", "by_method_cm⁻¹": {"r²SCAN": 793, "HSE06": 807, "PBEsol": 786, "RPBE": 801}, "methods'_range_as_%_of_their_mean": 2.6}, {"r²SCAN_wavenumber_cm⁻¹": 515, "degeneracy": 1, "lies": "in the gap between the host's phonon bands, from 342 to 538 cm⁻¹", "motion": "It mainly stretches P#5–Be#1.", "shares_of_its_kinetic_energy": {"Be#1": 0.27, "N#4": 0.26, "N#6": 0.14, "P#5": 0.12}, "moves_for_a_longest_of_1": {"Be#1": "0.94 0.32 0.14", "N#2": "0.03 0.13 0.02", "N#3": "0.13 0.16 0.01", "N#4": "-0.29 0.48 0.54", "P#5": "-0.03 -0.25 -0.25", "N#6": "-0.52 0.16 0.21", "Ga#9": "-0.01 0.02 0.05"}, "changes_of_bonds_with_those_moves": {"Be#1–N#4": -0.75, "Be#1–P#5": 1.14}, "direction_of_Be#1's_move": "82° from the c axis", "by_method_cm⁻¹": {"r²SCAN": 515, "HSE06": 516, "PBEsol": 504, "RPBE": 515}, "methods'_range_as_%_of_their_mean": 2.4}, {"r²SCAN_wavenumber_cm⁻¹": 477, "degeneracy": 1, "lies": "in the gap between the host's phonon bands, from 342 to 538 cm⁻¹", "motion": "It's mostly a motion of other atoms, with under a tenth of its kinetic energy on Be#1.", "shares_of_its_kinetic_energy": {"N#4": 0.45, "P#5": 0.34, "Be#1": 0.07, "Ga#8": 0.04, "N#3": 0.02}, "moves_for_a_longest_of_1": {"Be#1": "0.45 0.15 0.16", "N#2": "0.13 0.06 0.04", "N#3": "0.18 0.04 0.09", "N#4": "-0.90 -0.35 -0.25", "P#5": "0.44 0.38 0.08", "N#6": "0.04 -0.01 -0.02", "Ga#8": "-0.02 -0.12 0.05", "Ga#9": "-0.01 -0.02 -0.07"}, "changes_of_bonds_with_those_moves": {"Be#1–N#4": 0.16}}, {"r²SCAN_wavenumber_cm⁻¹": 467, "degeneracy": 1, "lies": "in the gap between the host's phonon bands, from 342 to 538 cm⁻¹", "motion": "It's mostly a motion of other atoms, with under a tenth of its kinetic energy on Be#1.", "shares_of_its_kinetic_energy": {"P#5": 0.64, "Ga#9": 0.09, "Ga#8": 0.07, "Be#1": 0.05, "N#2": 0.04, "N#3": 0.03, "N#4": 0.03}, "moves_for_a_longest_of_1": {"Be#1": "0.05 0.36 -0.35", "N#2": "-0.01 0.27 -0.27", "N#3": "0.10 0.15 -0.25", "N#4": "-0.24 -0.13 0.12", "P#5": "0.09 -0.51 0.86", "Ga#8": "0.03 0.19 -0.10", "Ga#9": "-0.03 0.02 -0.25"}, "changes_of_bonds_with_those_moves": {"Be#1–N#2": -0.11, "Be#1–N#3": 0.12}}, {"r²SCAN_wavenumber_cm⁻¹": 437, "degeneracy": 1, "lies": "in the gap between the host's phonon bands, from 342 to 538 cm⁻¹", "shares_of_its_kinetic_energy": {"Be#1": 0.33, "N#2": 0.21, "N#4": 0.16, "Ga#7": 0.06, "P#5": 0.05, "N#3": 0.02}, "moves_for_a_longest_of_1": {"Be#1": "0.74 -0.64 0.20", "N#2": "0.10 -0.59 0.24", "N#3": "0.10 -0.09 0.17", "N#4": "0.18 -0.53 0.04", "P#5": "-0.03 -0.20 0.09", "Ga#7": "-0.11 0.11 0.01", "Ga#8": "0.00 0.08 -0.02"}, "changes_of_bonds_with_those_moves": {"Be#1–N#2": 0.1, "Be#1–N#4": -0.18, "Be#1–P#5": 0.25}, "direction_of_Be#1's_move": "78° from the c axis"}, {"r²SCAN_wavenumber_cm⁻¹": 422, "degeneracy": 1, "lies": "in the gap between the host's phonon bands, from 342 to 538 cm⁻¹", "shares_of_its_kinetic_energy": {"Be#1": 0.29, "N#3": 0.22, "N#4": 0.18, "N#2": 0.04, "P#5": 0.04}, "moves_for_a_longest_of_1": {"Be#1": "0.69 -0.02 -0.73", "N#2": "0.08 0.11 -0.26", "N#3": "0.18 0.04 -0.67", "N#4": "0.23 -0.14 -0.56", "P#5": "-0.04 0.00 -0.18", "Ga#9": "0.00 0.01 0.07"}, "changes_of_bonds_with_those_moves": {"Be#1–N#3": 0.11, "Be#1–N#4": -0.14, "Be#1–P#5": 0.19}, "direction_of_Be#1's_move": "43° from the c axis"}, {"r²SCAN_wavenumber_cm⁻¹": 365, "degeneracy": 1, "lies": "in the gap between the host's phonon bands, from 342 to 538 cm⁻¹", "motion": "It's mostly a motion of other atoms, with under a tenth of its kinetic energy on Be#1.", "shares_of_its_kinetic_energy": {"N#4": 0.25, "P#5": 0.23, "Ga#8": 0.12, "Ga#9": 0.12, "Be#1": 0.08}, "moves_for_a_longest_of_1": {"Be#1": "-0.70 -0.08 -0.10", "N#3": "-0.05 -0.01 -0.03", "N#4": "-0.89 -0.38 -0.23", "P#5": "0.08 -0.51 -0.38", "Ga#8": "0.10 0.28 -0.08", "Ga#9": "0.10 -0.01 0.29"}, "changes_of_bonds_with_those_moves": {"Be#1–N#4": 0.24}}], "light_atoms_in_r²SCAN": [{"atom": "Be#1", "neighbours_Å": {"N#2": 1.675, "N#3": 1.678, "N#4": 1.727, "P#5": 2.143}, "principal_axes": [{"axis": "-0.01 -0.78 0.63", "force_constant_eV/Å²": 16.6, "own_wavenumber_cm⁻¹": 708, "quartiles_cm⁻¹": [440, 840, 840]}, {"axis": "0.06 0.63 0.78", "force_constant_eV/Å²": 16.3, "own_wavenumber_cm⁻¹": 702, "quartiles_cm⁻¹": [620, 790, 790]}, {"axis": "1.00 -0.05 -0.04", "force_constant_eV/Å²": 7.71, "own_wavenumber_cm⁻¹": 482, "quartiles_cm⁻¹": [420, 440, 510]}]}], "bonds_by_method_Å": {"mean from Be#1 to N#2, N#3 and N#4": {"r²SCAN": 1.693, "HSE06": 1.696, "PBEsol": 1.699, "RPBE": 1.689}}, "host_crystal": {"primitive_cell_Å": ["3.1839 0.0000 0.0000", "-1.5920 2.7574 0.0000", "0.0000 0.0000 5.1846"], "supercell_matrices": {"72 sites": [[-2, 1, 1], [2, -1, 1], [3, 3, 1]]}}, "run_times": ["r²SCAN relaxation, force constants and local modes, in VASP, in the small cell (72 atoms): 7,739 s on 16 vCPUs (AMD EPYC).", "HSE06 relaxation and displacements, in VASP, in the small cell (72 atoms): 2,692 s on 32 vCPUs (AMD EPYC).", "PBEsol relaxation and displacements, in VASP, in the small cell (72 atoms): 347 s on 16 vCPUs (AMD EPYC).", "RPBE relaxation and displacements, in VASP, in the small cell (72 atoms): 831 s on 16 vCPUs (AMD EPYC).", "r²SCAN single point at another spin, in VASP, in the small cell (72 atoms): 187 s on 16 vCPUs (AMD EPYC)."]}